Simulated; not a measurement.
{"formula": "Fr2SiO2(OH)2", "space_group": "P-1", "property": "Bader charges", "method": {"name": "r²SCAN, with Bader's analysis of the density", "program": "our DFT code", "known_error": "In our tests on over 100 crystals, our DFT code's and VASP's mean charges of an element differed by 0.01 e in the median, and by about 0.3 e at most, in perchlorates, where our DFT code's match a calculation with all the electrons."}, "notes": ["Sites are numbered by element in the order of the structure's list, and are given only where an element's atoms differ by 0.05 e or more.", "A Bader charge is not an oxidation state: in a salt it's usually smaller, and in an alloy it also counts how the atoms share the space.", "Our own script averages the atoms' charges, and gives any maximum of the density on a bond between two like atoms of a non-metal or metalloid to those atoms.", "The values leave out spin–orbit coupling.", "The remaining notes are on the crystal's structure and ground state.", "Nearly all the compounds of Fr from which the hull is built are copies of like elements' compounds, so a missing competing phase is likelier than usual.", "The gap in r²SCAN is typically 20 to 30% too narrow, by our tests."], "caution": "The crystal's structure or ground state is in some doubt; see the notes after the results.", "structure": {"cell": {"a": 6.454, "b": 6.278, "c": 8.034, "alpha": 89.96, "beta": 71.01, "gamma": 90.5}, "sites": [["Fr", "2i", 0.1656, 0.2636, 0.3301], ["Fr", "2i", 0.2157, 0.7547, 0.0092], ["H", "2i", 0.34, 0.6334, 0.5175], ["H", "2i", 0.311, 0.9564, 0.5822], ["Si", "2i", 0.3595, 0.2726, 0.7205], ["O", "2i", 0.2319, 0.0513, 0.678], ["O", "2i", 0.3478, 0.2593, 0.9213], ["O", "2i", 0.3828, 0.7474, 0.4191], ["O", "2i", 0.2444, 0.477, 0.668]], "relaxed_in": "r²SCAN", "starting_structure": "a guess, made by putting other elements into another crystal's structure, with its cell estimated from like compounds, by learned potentials and a fit to DFT's volumes"}, "values": {"mean_charges_e": {"Fr": 0.88, "H": 0.63, "Si": 3.29, "O": -1.58}, "charges_of_unlike_sites_e": {"O1": -1.51, "O2": -1.65, "O3": -1.54, "O4": -1.62}, "mean_basin_volumes_Å3": {"Fr": 38.3, "H": 1.5, "Si": 2.9, "O": 17.9}}, "ground_state": {"method": "r²SCAN", "program": "our DFT code", "energy_above_hull_meV_per_atom": 9, "magnetic_order": "none"}, "notes_on_the_results": {"notes": ["The remaining notes are on the crystal's structure and ground state.", "The crystal's relaxation moved far from the starting structure."]}, "run_times": {"this_property": ["Our DFT code, r²SCAN single point with Bader charges (18 atoms, 120 k-points): 25 s on 16 vCPUs (Intel Xeon)."]}}